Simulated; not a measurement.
{"material": "P6₃/mmc MgMoN₂(0001) on I4₁/amd BaCu₂O₂(100)", "family": "junctions of semiconductors and insulators", "design": {"substrate": "BaCu2O2", "film": "MgMoN2", "fit": 1}, "method": "One abrupt interface between two stoichiometric slabs in vacuum, at 0 K, with the film strained to the substrate. Indices are on the axes of each space group's standard setting. Each crystal was relaxed beforehand in r²SCAN+rVV10 in VASP. The learned potential PET-MAD ranked its faces and endings, and with D3 chose the arrangement, and but for magnetic metals and some other magnets set the film's thinning and inner displacements and each slab's far face, which DFT holds as they are. r²SCAN+rVV10 in our DFT code (PAW, 480 eV, dipole correction) relaxed up to 6 Å on each side of the interface, and the same atoms of each slab alone, for up to three pairs of endings. The values are those of the pair with the highest work of separation less the cost of its two cuts, which is the potential's less what the bare slabs gain in DFT. Band edges are those of the unstrained bulk crystals in HSE06, plus any spin–orbit shift from r²SCAN in VASP, lined up by the atoms' potentials in each slab's middle, and followed to the interface along any field there.", "check_against_measurements": {"summary": "The valence offsets were compared with published measurements on 103 pairs, whatever face was measured, and the conduction offsets on 40, many of them derived from measured gaps. They were 0.91 and 0.93 eV off (root mean square). Half of the valence offsets were within 0.38 eV, but 19 missed by over 1 eV, and the worst by 3.9 eV. Sorted afterwards, those with a face that is said to be made neutral by a partly filled plane, or with a warning of a field, did no better than predicting no change, and those with a gap of over 6 eV were about 1.2 eV off. The work and the dipole are unchecked. About a fifth of the library was added after this comparison: most of its magnets, ordered alloys and semimetals, every crystal of over 24 atoms, and those with Pr, Nd or a noble gas.", "properties": {"valence offset": {"bar": "missed, with a mean error in a change of 0.92 eV, against a bar of 0.35 and 1.76 for predicting no change", "least_change_taken_as_resolved": "0.95 eV"}, "conduction offset": {"bar": "missed, with a mean error in a change of 0.70 eV, against a bar of 0.35 and 1.42 for predicting no change", "least_change_taken_as_resolved": "0.95 eV"}}}, "known_limit": "Our DFT code often warns that a k-mesh, which is shifted off Γ, lacks the crystal's symmetry. For 107 bulk crystals with that warning, the HSE06 gaps were within 0.1 eV of VASP's. Its effect on the slabs is untested.", "warnings": ["Nothing tests how far the two crystals would react in time, or whether this interface could be grown. Other faces, endings or oxygen contents can give very different values."], "caution": "Some of these results are doubtful; see the notes after them.", "substrate": {"formula": "BaCu2O2", "space_group": "I4_1/amd", "lattice_lengths_A": [5.693, 5.693, 10.027], "face": "(100)", "cells_in_the_ending": 1, "outer_planes_before_relaxing": "Cu, Ba₂Cu₂O₄ at 1.4 Å, Cu₂ at 2.8 Å (the cut goes through a plane of Cu₂, and leaves it partly filled, with Cu)", "on_the_relaxed_bare_face": "each element's outermost atom lies at a depth of 0.0 Å for Cu, 0.3 Å for O and 0.3 Å for Ba", "hse06_gap_eV": 2.58, "r2scan_rvv10_gap_without_spin_orbit_coupling_eV": 1.58, "spin_orbit_coupling_included": true, "bare_ionisation_energy_eV": 4.38, "bare_electron_affinity_eV": 1.8}, "film": {"formula": "MgMoN2", "space_group": "P6_3/mmc", "lattice_lengths_A": [2.906, 2.906, 10.504], "face": "(0001)", "cells_in_the_ending": 2, "outer_planes_before_relaxing": "Mg, N₂ at 1.3 Å, Mo₂ at 2.6 Å", "on_the_relaxed_bare_face": "each element's outermost atom lies at a depth of 0.0 Å for Mg, 1.3 Å for N and 2.5 Å for Mo", "note": "The lattice lengths are the unstrained crystal's, and the bare levels the strained film's.", "hse06_gap_eV": 1.28, "r2scan_rvv10_gap_without_spin_orbit_coupling_eV": 0.87, "spin_orbit_coupling_included": true, "bare_ionisation_energy_eV": 2.94, "bare_electron_affinity_eV": 1.66}, "fit": "8 cells of MgMoN₂(0001) on 1 of BaCu₂O₂(100), with [1-210] along [010], in 57.1 Å² and 230 atoms; the film is strained by −0.4% and −2.1% in the plane and +0.6% along its normal", "values": {"valence_offset_eV": 2.01, "conduction_offset_eV": 0.71, "work_of_separation_J_per_m2": 2.18, "shortest_distance_across_A": 1.87, "interface_dipole_eV": 0.57, "alignment": "staggered (type II), with the lower conduction edge in BaCu₂O₂ and the higher valence edge in MgMoN₂"}, "standard_errors": {"valence_offset_eV": 0.2, "conduction_offset_eV": 0.2, "interface_dipole_eV": 0.2}, "definitions": {"valence_offset_eV": "The film's valence edge less the substrate's.", "conduction_offset_eV": "The film's conduction edge less the substrate's.", "work_of_separation_J_per_m2": "The energy to part the interface into two relaxed slabs, with the film still strained.", "shortest_distance_across_A": "The shortest distance between an atom of the substrate and one of the film.", "interface_dipole_eV": "How far joining raises the film's levels against the substrate's, from where a common vacuum level puts them.", "standard_errors": "Rough allowances for tied endings, a field in a slab, charge in r²SCAN's bands or a semimetal's gap on the k-mesh. They aren't statistical, and leave out the method's own error."}, "search": ["the learned potential PET-MAD, with D3's dispersion, relaxed 32 placings, and has a work of separation of 2.48 J/m² for this one", "BaCu₂O₂ ends, before relaxing and in one cell of its face, in Cu, Ba₂Cu₂O₄ at 1.4 Å, Cu₂ at 2.8 Å (the cut goes through a plane of Cu₂, and leaves it partly filled, with Cu)", "MgMoN₂(0001) is made neutral by a partly filled outer plane, and ends, before relaxing and in 2 cells of its face, in Mg, N₂ at 1.3 Å, Mo₂ at 2.6 Å"], "other_endings": [], "bonding": "shortest distance across 1.87 Å (N–Cu, the film's atom first); contacts within 1.17 times their covalent radii and 0.7 Å of both atoms' shortest: N–Cu 3.5 per nm² at 1.87–2.34 Å, Mg–O 7.0 per nm² at 1.89–1.98 Å, Mg–Cu 7.0 per nm² at 2.43–2.63 Å, N–Ba 7.0 per nm² at 3.01–3.19 Å", "structure": {"cell_A": [[5.693, 0.0, 0.0], [0.0, 10.027, 0.0], [0.0, 0.0, 60.48]], "symbols": "Cu Ba Ba Cu Cu O O O O Cu Cu Ba Ba Cu Cu O O O O Cu Cu Ba Ba Cu Cu O O O O Cu Cu Ba Ba Cu Cu O O O O Cu Cu Ba Ba Cu Cu O O O O Cu Cu Ba Ba Cu Cu O O O O Cu Cu Ba Ba Cu Cu O O O O Cu Mg N N Mo Mo N N Mg Mg N N Mo Mo N N Mg Mg N N Mo Mo N N Mg Mg N N Mo Mo N N Mg Mg N N Mo Mo N N Mg Mg N N Mo Mo N N Mg Mg N N Mo Mo N N Mg Mg N N Mo Mo N N Mg Mg N N Mo Mo N N Mg Mg N N Mo Mo N N Mg Mg N N Mo Mo N N Mg Mg N N Mo Mo N N Mg Mg N N Mo Mo N N Mg Mg N N Mo Mo N N Mg Mg N N Mo Mo N N Mg Mg N N Mo Mo N N Mg Mg N N Mo Mo N N Mg Mg N N Mo Mo N N Mg Mg N N Mo Mo N N Mg Mg N N Mo Mo N N Mg", "substrate_atoms": 70, "positions_from_the_learned_potential_A": [[0.0, 0.52, 7.56], [2.85, 2.36, 7.93], [0.0, 5.03, 7.94], [1.42, 8.66, 7.96], [4.26, 8.65, 7.96], [5.69, 2.37, 7.94], [2.84, 4.83, 8.1], [2.84, 9.77, 8.14], [5.69, 7.54, 8.1], [2.85, 6.01, 9.46], [5.69, 1.6, 9.68], [5.69, 7.49, 10.83], [2.85, 9.96, 10.84], [4.27, 3.7, 10.78], [1.41, 3.7, 10.78], [2.85, 7.3, 10.78], [5.69, 0.15, 10.86], [5.69, 4.87, 10.79], [2.84, 2.54, 10.78], [5.69, 1.25, 12.28], [2.85, 6.27, 12.28], [2.85, 2.51, 13.7], [5.69, 5.01, 13.7], [1.42, 8.77, 13.7], [4.27, 8.77, 13.7], [5.69, 2.4, 13.7], [2.85, 5.12, 13.7], [2.85, 9.92, 13.7], [0.0, 7.62, 13.7], [2.85, 6.27, 15.13], [0.0, 1.25, 15.13], [0.0, 7.52, 16.55], [2.85, 0.0, 16.55], [4.27, 3.76, 16.55], [1.42, 3.76, 16.55], [2.85, 7.42, 16.55], [0.0, 0.1, 16.55], [5.69, 4.91, 16.55], [2.85, 2.61, 16.55], [0.0, 1.25, 17.97], [2.85, 6.27, 17.97], [2.85, 2.51, 19.4], [0.0, 5.01, 19.4], [1.42, 8.77, 19.4], [4.27, 8.77, 19.4], [5.69, 2.4, 19.4], [2.85, 5.12, 19.4], [2.85, 9.92, 19.4], [0.0, 7.62, 19.4], [2.84, 6.21, 20.86], [0.04, 1.29, 20.83], [5.69, 7.46, 22.26], [2.92, 9.98, 22.14], [4.24, 3.73, 22.3], [1.37, 3.72, 22.3], [2.86, 7.3, 22.33], [0.09, 0.16, 22.28], [5.66, 4.89, 22.3], [2.81, 2.57, 22.28], [5.67, 1.58, 23.49], [2.78, 6.02, 23.65], [2.71, 2.31, 25.04], [5.47, 5.09, 25.31], [2.23, 8.5, 24.8], [0.02, 9.56, 24.71], [5.42, 2.62, 24.98], [2.71, 4.88, 25.08], [3.73, 9.56, 24.78], [0.67, 7.48, 24.91], [1.38, 0.04, 26.56], [2.62, 0.21, 52.92], [1.18, 1.04, 51.73], [4.0, 1.03, 51.67], [4.02, 9.4, 50.42], [5.42, 1.87, 50.48], [1.16, 1.03, 49.17], [4.02, 1.04, 49.13], [2.59, 0.2, 47.83], [5.44, 0.2, 47.83], [4.01, 9.39, 46.48], [5.44, 1.87, 46.48], [1.17, 1.03, 45.18], [4.01, 1.03, 45.18], [4.01, 9.39, 43.88], [5.44, 1.87, 43.88], [2.59, 0.2, 42.54], [5.44, 0.2, 42.54], [1.17, 1.04, 41.19], [4.01, 1.04, 41.19], [4.01, 9.39, 39.9], [5.44, 1.87, 39.9], [1.17, 1.04, 38.6], [4.01, 1.04, 38.6], [2.59, 0.2, 37.25], [5.44, 0.2, 37.25], [4.01, 9.39, 35.91], [5.44, 1.87, 35.91], [1.17, 1.03, 34.61], [4.01, 1.03, 34.61], [4.01, 9.39, 33.31], [5.44, 1.87, 33.31], [2.59, 0.2, 31.98], [5.44, 0.2, 31.98], [1.18, 1.04, 30.66], [4.01, 1.04, 30.65], [4.01, 9.4, 29.38], [5.44, 1.88, 29.4], [1.16, 1.07, 28.11], [4.05, 1.02, 28.03], [4.03, 9.3, 26.7], [4.05, 7.73, 52.92], [2.6, 8.56, 51.73], [5.43, 8.55, 51.67], [5.45, 6.9, 50.42], [1.15, 9.39, 50.48], [2.58, 8.55, 49.17], [5.45, 8.56, 49.13], [4.01, 7.72, 47.83], [1.17, 7.72, 47.83], [5.44, 6.88, 46.48], [1.17, 9.39, 46.48], [2.59, 8.55, 45.18], [5.44, 8.55, 45.18], [5.44, 6.88, 43.88], [1.17, 9.39, 43.88], [4.01, 7.72, 42.54], [1.17, 7.72, 42.54], [2.59, 8.56, 41.19], [5.44, 8.56, 41.19], [5.44, 6.88, 39.9], [1.17, 9.39, 39.9], [2.59, 8.56, 38.6], [5.44, 8.56, 38.6], [4.01, 7.72, 37.25], [1.17, 7.72, 37.25], [5.44, 6.88, 35.91], [1.17, 9.39, 35.91], [2.59, 8.55, 34.61], [5.44, 8.55, 34.61], [5.44, 6.88, 33.31], [1.17, 9.39, 33.31], [4.01, 7.72, 31.97], [1.17, 7.72, 31.97], [2.58, 8.56, 30.65], [5.43, 8.55, 30.65], [5.43, 6.87, 29.34], [1.16, 9.41, 29.36], [2.58, 8.58, 28.06], [5.4, 8.57, 28.1], [1.0, 7.67, 26.86], [5.47, 5.22, 52.92], [4.03, 6.06, 51.73], [1.16, 6.05, 51.67], [1.18, 4.39, 50.42], [2.58, 6.88, 50.48], [4.0, 6.05, 49.17], [1.18, 6.06, 49.13], [5.43, 5.21, 47.83], [2.59, 5.21, 47.83], [1.17, 4.37, 46.48], [2.59, 6.88, 46.48], [4.01, 6.05, 45.18], [1.17, 6.05, 45.18], [1.17, 4.37, 43.88], [2.59, 6.88, 43.88], [5.44, 5.21, 42.54], [2.59, 5.21, 42.54], [4.01, 6.05, 41.19], [1.17, 6.05, 41.19], [1.17, 4.38, 39.9], [2.59, 6.88, 39.9], [4.01, 6.05, 38.6], [1.17, 6.05, 38.6], [5.44, 5.21, 37.25], [2.59, 5.21, 37.25], [1.17, 4.37, 35.91], [2.59, 6.88, 35.91], [4.01, 6.05, 34.61], [1.17, 6.05, 34.61], [1.17, 4.37, 33.31], [2.59, 6.88, 33.31], [5.44, 5.21, 31.97], [2.59, 5.21, 31.97], [4.02, 6.05, 30.64], [1.17, 6.05, 30.62], [1.17, 4.36, 29.33], [2.6, 6.89, 29.35], [4.04, 6.06, 28.09], [1.17, 6.04, 28.03], [2.67, 5.17, 26.94], [1.2, 2.71, 52.92], [5.45, 3.55, 51.73], [2.58, 3.54, 51.67], [2.6, 1.88, 50.42], [4.0, 4.37, 50.48], [5.43, 3.54, 49.17], [2.6, 3.55, 49.13], [1.16, 2.7, 47.83], [4.02, 2.71, 47.83], [2.59, 1.87, 46.48], [4.01, 4.37, 46.48], [5.44, 3.54, 45.18], [2.59, 3.54, 45.18], [2.59, 1.87, 43.88], [4.01, 4.37, 43.88], [1.17, 2.71, 42.54], [4.01, 2.71, 42.54], [5.44, 3.54, 41.19], [2.59, 3.54, 41.19], [2.59, 1.87, 39.9], [4.01, 4.38, 39.9], [5.44, 3.54, 38.6], [2.59, 3.54, 38.6], [1.17, 2.71, 37.25], [4.01, 2.71, 37.25], [2.59, 1.87, 35.91], [4.01, 4.37, 35.91], [5.44, 3.54, 34.61], [2.59, 3.54, 34.61], [2.59, 1.87, 33.31], [4.01, 4.37, 33.31], [1.17, 2.71, 31.97], [4.01, 2.71, 31.98], [5.44, 3.55, 30.66], [2.59, 3.55, 30.63], [2.6, 1.88, 29.32], [4.03, 4.37, 29.35], [5.44, 3.53, 28.11], [2.6, 3.52, 28.08], [5.47, 1.99, 26.78]], "relaxed_positions_A": [[0.0, 0.52, 7.56], [2.85, 2.36, 7.93], [0.0, 5.03, 7.94], [1.42, 8.66, 7.96], [4.26, 8.65, 7.96], [5.69, 2.37, 7.94], [2.84, 4.83, 8.1], [2.84, 9.77, 8.14], [5.69, 7.54, 8.1], [2.85, 6.01, 9.46], [5.69, 1.6, 9.68], [5.69, 7.49, 10.83], [2.85, 9.96, 10.84], [4.27, 3.7, 10.78], [1.41, 3.7, 10.78], [2.85, 7.3, 10.78], [5.69, 0.15, 10.86], [5.69, 4.87, 10.79], [2.84, 2.54, 10.78], [5.69, 1.25, 12.28], [2.85, 6.27, 12.28], [2.85, 2.51, 13.7], [5.69, 5.01, 13.7], [1.42, 8.77, 13.7], [4.27, 8.77, 13.7], [5.69, 2.4, 13.7], [2.85, 5.12, 13.7], [2.85, 9.92, 13.7], [0.0, 7.62, 13.7], [2.85, 6.27, 15.13], [0.0, 1.25, 15.13], [0.0, 7.52, 16.55], [2.85, 0.0, 16.55], [4.27, 3.76, 16.55], [1.42, 3.76, 16.55], [2.85, 7.42, 16.55], [0.0, 0.1, 16.55], [5.69, 4.91, 16.55], [2.85, 2.61, 16.55], [0.0, 1.25, 17.97], [2.85, 6.27, 17.97], [2.85, 2.51, 19.4], [0.0, 5.01, 19.4], [1.42, 8.77, 19.4], [4.27, 8.77, 19.4], [5.69, 2.4, 19.4], [2.85, 5.12, 19.4], [2.85, 9.92, 19.4], [0.0, 7.62, 19.4], [2.84, 6.22, 20.86], [0.04, 1.27, 20.83], [5.67, 7.43, 22.3], [2.93, 10.0, 22.15], [4.25, 3.73, 22.28], [1.39, 3.73, 22.28], [2.85, 7.32, 22.32], [0.1, 0.16, 22.28], [5.67, 4.88, 22.19], [2.82, 2.58, 22.28], [5.67, 1.59, 23.47], [2.79, 6.03, 23.65], [2.71, 2.34, 25.06], [5.44, 5.1, 25.5], [2.26, 8.48, 24.75], [0.05, 9.55, 24.7], [5.45, 2.65, 24.95], [2.73, 4.9, 25.07], [3.75, 9.58, 24.78], [0.68, 7.49, 24.91], [1.45, 0.02, 26.57], [2.61, 0.2, 52.89], [1.17, 1.04, 51.7], [3.99, 1.03, 51.64], [4.01, 9.4, 50.39], [5.41, 1.86, 50.45], [1.15, 1.03, 49.14], [4.01, 1.04, 49.1], [2.58, 0.19, 47.8], [5.43, 0.2, 47.8], [4.0, 9.38, 46.45], [5.43, 1.86, 46.45], [1.16, 1.03, 45.15], [4.0, 1.03, 45.15], [4.0, 9.38, 43.85], [5.43, 1.86, 43.85], [2.58, 0.2, 42.51], [5.43, 0.2, 42.51], [1.16, 1.03, 41.17], [4.0, 1.03, 41.17], [4.0, 9.39, 39.87], [5.43, 1.87, 39.87], [1.16, 1.03, 38.57], [4.0, 1.03, 38.57], [2.58, 0.2, 37.23], [5.43, 0.2, 37.23], [4.0, 9.38, 35.88], [5.43, 1.86, 35.88], [1.16, 1.03, 34.58], [4.0, 1.03, 34.58], [4.0, 9.38, 33.29], [5.43, 1.86, 33.29], [2.58, 0.2, 31.94], [5.43, 0.2, 31.94], [1.17, 1.04, 30.62], [3.99, 1.04, 30.61], [4.0, 9.39, 29.34], [5.42, 1.87, 29.35], [1.14, 1.06, 28.09], [4.04, 1.01, 28.01], [4.05, 9.29, 26.7], [4.04, 7.72, 52.89], [2.59, 8.56, 51.7], [5.42, 8.55, 51.64], [5.44, 6.89, 50.39], [1.14, 9.38, 50.45], [2.57, 8.55, 49.14], [5.44, 8.56, 49.1], [4.0, 7.71, 47.8], [1.16, 7.72, 47.8], [5.43, 6.88, 46.45], [1.16, 9.38, 46.45], [2.58, 8.55, 45.15], [5.43, 8.55, 45.15], [5.43, 6.88, 43.85], [1.16, 9.38, 43.85], [4.0, 7.72, 42.51], [1.16, 7.72, 42.51], [2.58, 8.55, 41.17], [5.43, 8.55, 41.17], [5.43, 6.88, 39.87], [1.16, 9.39, 39.87], [2.58, 8.55, 38.57], [5.43, 8.55, 38.57], [4.0, 7.72, 37.23], [1.16, 7.72, 37.23], [5.43, 6.88, 35.88], [1.16, 9.38, 35.88], [2.58, 8.55, 34.58], [5.43, 8.55, 34.58], [5.43, 6.88, 33.29], [1.16, 9.38, 33.29], [4.0, 7.71, 31.94], [1.15, 7.71, 31.93], [2.57, 8.56, 30.61], [5.42, 8.55, 30.62], [5.41, 6.87, 29.3], [1.14, 9.41, 29.33], [2.57, 8.58, 28.01], [5.4, 8.56, 28.07], [1.02, 7.67, 26.86], [5.46, 5.22, 52.89], [4.02, 6.05, 51.7], [1.15, 6.04, 51.64], [1.17, 4.39, 50.39], [2.57, 6.88, 50.45], [3.99, 6.04, 49.14], [1.17, 6.05, 49.1], [5.42, 5.21, 47.8], [2.58, 5.21, 47.8], [1.16, 4.37, 46.45], [2.58, 6.88, 46.45], [4.0, 6.04, 45.15], [1.16, 6.04, 45.15], [1.16, 4.37, 43.85], [2.58, 6.88, 43.85], [5.43, 5.21, 42.51], [2.58, 5.21, 42.51], [4.0, 6.05, 41.17], [1.16, 6.05, 41.17], [1.16, 4.38, 39.87], [2.58, 6.88, 39.87], [4.0, 6.05, 38.57], [1.16, 6.05, 38.57], [5.43, 5.21, 37.23], [2.58, 5.21, 37.23], [1.16, 4.37, 35.88], [2.58, 6.88, 35.88], [4.0, 6.04, 34.58], [1.16, 6.04, 34.58], [1.16, 4.37, 33.29], [2.58, 6.88, 33.29], [5.43, 5.21, 31.93], [2.58, 5.21, 31.92], [4.0, 6.05, 30.6], [1.16, 6.04, 30.58], [1.15, 4.36, 29.28], [2.59, 6.89, 29.3], [4.03, 6.06, 28.04], [1.16, 6.04, 28.0], [2.64, 5.18, 26.94], [1.19, 2.71, 52.89], [5.44, 3.55, 51.7], [2.57, 3.54, 51.64], [2.59, 1.88, 50.39], [3.99, 4.37, 50.45], [5.42, 3.54, 49.14], [2.59, 3.55, 49.1], [1.15, 2.7, 47.8], [4.01, 2.7, 47.8], [2.58, 1.86, 46.45], [4.0, 4.37, 46.45], [5.43, 3.54, 45.15], [2.58, 3.54, 45.15], [2.58, 1.86, 43.85], [4.0, 4.37, 43.85], [1.16, 2.7, 42.51], [4.0, 2.7, 42.51], [5.43, 3.54, 41.17], [2.58, 3.54, 41.17], [2.58, 1.87, 39.87], [4.0, 4.38, 39.87], [5.43, 3.54, 38.57], [2.58, 3.54, 38.57], [1.16, 2.7, 37.23], [4.0, 2.7, 37.23], [2.58, 1.86, 35.88], [4.0, 4.37, 35.88], [5.43, 3.54, 34.58], [2.58, 3.54, 34.58], [2.58, 1.86, 33.29], [4.0, 4.37, 33.29], [1.16, 2.7, 31.93], [4.0, 2.7, 31.93], [5.43, 3.55, 30.61], [2.58, 3.53, 30.58], [2.59, 1.88, 29.26], [4.02, 4.37, 29.3], [5.42, 3.52, 28.06], [2.59, 3.51, 28.02], [5.46, 1.95, 26.74]], "largest_force_eV_per_A": 0.05}, "notes_on_the_results": {"warnings": ["BaCu₂O₂'s bare levels, and so the dipole, are those of its partly filled plane, and may be far from a real surface's. So may the line-up, where the crystals hardly bond.", "Alone, the slab of MgMoN₂ has states deep in its gap, as a face that isn't fully reconstructed does. Its bare levels, the dipole and the work may therefore be far from a real surface's, and so may the line-up where the crystals hardly bond.", "In r²SCAN's narrower gaps the two crystals' bands overlap, so charge that passes between them may make the offsets too small.", "The joined cell has rearranged, moving an atom of Cu in BaCu₂O₂ by 1.9 Å and an atom of Mg in MgMoN₂ by 1.7 Å, and another search could end elsewhere.", "The crystals have begun to react or mix, and the values include that. These atoms have lost at least half of their shortest bonds to their own crystal, and are bonded to the other: 1 O of BaCu₂O₂ (from Cu to Mg) and 1 Cu of BaCu₂O₂ (from O to N).", "Alone, the slab of BaCu₂O₂ has rearranged, moving an atom of Cu by 1.3 Å. Its bare levels are that slab's, and the work is measured against it.", "Alone, the slab of MgMoN₂ has rearranged, moving an atom of Mg by 1.7 Å, much as in the joined cell. Its bare levels are that slab's, and the work is measured against it."]}, "run_times": ["structure search with the learned potential PET-MAD and D3 (230 atoms): 432 s on 16 vCPUs (AMD EPYC).", "r²SCAN+rVV10 potentials and edges of a bulk crystal in our DFT code, 2 runs (8 to 10 atoms): 4 to 6 s each on 16 vCPUs (AMD EPYC).", "HSE06 band edges of a bulk crystal in our DFT code, 2 runs (8 to 10 atoms): 5 to 7 s each on 16 vCPUs (AMD EPYC).", "r²SCAN+rVV10 relaxation of a slab in our DFT code, 3 runs (70 to 230 atoms): 105 to 3,009 s each on 16 vCPUs (Intel Xeon).", "r²SCAN+rVV10 single point of a slab in our DFT code, 3 runs (70 to 230 atoms): 67 to 697 s each on 16 vCPUs (Intel Xeon)."]}